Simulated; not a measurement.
{"formula": "Sr3B2Se6", "space_group": "C2/c", "property": "Bader charges", "method": {"name": "r²SCAN+rVV10, with Bader's analysis of the density", "program": "our DFT code", "known_error": "In our tests on over 100 crystals, our DFT code's and VASP's mean charges of an element differed by 0.01 e in the median, and by about 0.3 e at most, in perchlorates, where our DFT code's match a calculation with all the electrons."}, "notes": ["Sites are numbered by element in the order of the structure's list, and are given only where an element's atoms differ by 0.05 e or more.", "A Bader charge is not an oxidation state: in a salt it's usually smaller, and in an alloy it also counts how the atoms share the space.", "Our own script averages the atoms' charges, and gives any maximum of the density on a bond between two like atoms of a non-metal or metalloid to those atoms.", "The remaining notes are on the crystal's structure and ground state.", "The gap in r²SCAN+rVV10 is typically 20 to 30% too narrow, by our tests."], "structure": {"cell": {"a": 10.536, "b": 6.936, "c": 16.098, "beta": 102.89}, "sites": [["Sr", "4e", 0, 0.0246, 0.25], ["Sr", "8f", 0.162, 0.4842, 0.5865], ["B", "8f", 0.1379, 0.3873, 0.8654], ["Se", "8f", 0.0717, 0.1884, 0.9328], ["Se", "8f", 0.1108, 0.3428, 0.3935], ["Se", "8f", 0.2229, 0.2946, 0.7773]], "relaxed_in": "r²SCAN+rVV10", "starting_structure": "a guess, made by putting other elements into another crystal's structure, and relaxing or resizing it with learned potentials"}, "values": {"mean_charges_e": {"Sr": 1.52, "B": 0.87, "Se": -1.05}, "charges_of_unlike_sites_e": {"Se1": -1.02, "Se2": -1.08, "Se3": -1.06}, "mean_basin_volumes_Å3": {"Sr": 19.3, "B": 8.4, "Se": 35.3}}, "ground_state": {"method": "r²SCAN+rVV10", "program": "our DFT code", "energy_above_hull_meV_per_atom": 16, "magnetic_order": "none"}, "run_times": {"this_property": ["Our DFT code, r²SCAN+rVV10 single point with Bader charges (22 atoms, 72 k-points): 27 s on 16 vCPUs (AMD EPYC)."]}}